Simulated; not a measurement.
{"formula": "TaBr4F6", "space_group": "P2_1/c", "property": "magnetic ground state among collinear orders", "method": {"name": "r²SCAN+rVV10", "program": "dft", "known_error": "On insulators without a U in our tests, it told rightly whether a magnet has a net moment or is an antiferromagnet in 124 of 135, missed measured ordered moments by 0.4 μB on average, and gave an order to 9 of 22 that really have none. Its competing phases and elements may have used any of our builds. Put on one zero, their energies agreed within 0.13 meV per atom in nine of ten, but about one magnetic run in fifty ended in another state."}, "notes": ["The moments are spins alone, and a site's is that within a sphere whose radius is about 0.4 of its atom's shortest bond.", "A label such as Br1 counts that element's sites, in the structure's order.", "The values with spin–orbit coupling rest on a further run, with no atom moved and the spins started along c. All the others leave it out.", "With spin–orbit coupling a gap in r²SCAN+rVV10 is usually too narrow, so it needn't be nearer the real one than the gap without."], "caution": "Some of these results are doubtful; see the notes after them.", "structure": {"cell": {"a": 5.216, "b": 10.914, "c": 7.671, "beta": 86.37}, "sites": [["Ta", "2a", 0, 0, 0], ["Br", "4e", 0.236, 0.1288, 0.4456], ["Br", "4e", 0.4545, 0.6496, 0.8643], ["F", "4e", 0.1379, 0.5757, 0.2893], ["F", "4e", 0.1105, 0.6358, 0.6355], ["F", "4e", 0.3118, 0.0834, 1.0309]], "relaxed_in": "r²SCAN+rVV10", "starting_structure": "a guess, made by putting other elements into another crystal's structure, and relaxing or resizing it with learned potentials"}, "values": {"magnetic_order": "ferromagnetic", "kind_of_order_is_decided_in_this_method": false, "net_moment_μB_per_formula_unit": 1.0, "magnetisation_T": 0.053, "site_moments_μB": {"Br1": 0.16, "Br2": 0.15}, "with_spin_orbit": {"sizes_of_spin_moments_μB": {"Br": 0.15}, "net_spin_moment_μB_per_formula_unit": 0.97}, "without_it_on_the_same_k_points": {"sizes_of_spin_moments_μB": {"Br": 0.16}, "net_spin_moment_μB_per_formula_unit": 1.0}, "list_of_orders": [{"order": "spins opposed in all of the Br1–Br1 pairs at 3.80 Å (0.2 μB on only half of the Br)", "energy_meV_per_magnetic_atom": -0.4}, {"order": "parallel spins", "energy_meV_per_magnetic_atom": 0}, {"order": "no moments", "energy_meV_per_magnetic_atom": 23}]}, "ground_state": {"method": "r²SCAN+rVV10", "program": "dft", "energy_above_hull_meV_per_atom": 0}, "notes_on_the_results": {"notes": ["By their coarse meshes of k-points, the list's energies can be several meV off.", "The magnetic order is undecided, since the lowest states are too close to rank with confidence. One of them has opposed spins and no net moment, and the values are for another.", "No state is clearly lower than this one, of those found from 60 collinear starts. The list's distances and energies, per Br, are from rougher runs with fewer k-points, on the structure relaxed from parallel spins. With the full k-points, and relaxed only where that promised a gain, the best other state lies 0.4 meV per Br lower. That is so slight that parallel spins are shown by convention. The gap depends on the order: in r²SCAN+rVV10 and on the same k-points, another state, with opposed spins and no net moment, has a gap that is 0.09 eV wider. In the list, the state at +23 is a metal. One rougher run, whose opposed spins are slight within the atomic spheres, ended 0.2 meV per Br above parallel spins, and isn't counted among the other states.", "In r²SCAN+rVV10, a gap as narrow as this crystal's is often half the real one, or less."]}}